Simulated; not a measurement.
{"material": "F-43m CdTe(110) on F-43m BN(110)", "family": "junctions of semiconductors and insulators", "design": {"substrate": "BN F-43m", "film": "CdTe", "fit": 1}, "method": "One abrupt interface between two stoichiometric slabs in vacuum, at 0 K, with the film strained to the substrate. Indices are on the axes of each space group's standard setting. Each crystal was relaxed beforehand in r²SCAN+rVV10 in VASP. The learned potential PET-MAD ranked its faces and endings, and with D3 chose the arrangement, and but for magnetic metals and some other magnets set the film's thinning and inner displacements and each slab's far face, which DFT holds as they are. r²SCAN+rVV10 in our DFT code (PAW, 480 eV, dipole correction) relaxed up to 6 Å on each side of the interface, and the same atoms of each slab alone, for up to three pairs of endings. The values are those of the pair with the highest work of separation less the cost of its two cuts, which is the potential's less what the bare slabs gain in DFT. Band edges are those of the unstrained bulk crystals in HSE06, plus any spin–orbit shift from r²SCAN in VASP, lined up by the atoms' potentials in each slab's middle, and followed to the interface along any field there.", "check_against_measurements": {"summary": "The valence offsets were compared with published measurements on 103 pairs, whatever face was measured, and the conduction offsets on 40, many of them derived from measured gaps. They were 0.91 and 0.93 eV off (root mean square). Half of the valence offsets were within 0.38 eV, but 19 missed by over 1 eV, and the worst by 3.9 eV. Sorted afterwards, those with a face that is said to be made neutral by a partly filled plane, or with a warning of a field, did no better than predicting no change, and those with a gap of over 6 eV were about 1.2 eV off. The work and the dipole are unchecked. About a fifth of the library was added after this comparison: most of its magnets, ordered alloys and semimetals, every crystal of over 24 atoms, and those with Pr, Nd or a noble gas.", "properties": {"valence offset": {"bar": "missed, with a mean error in a change of 0.92 eV, against a bar of 0.35 and 1.76 for predicting no change", "least_change_taken_as_resolved": "0.95 eV"}, "conduction offset": {"bar": "missed, with a mean error in a change of 0.70 eV, against a bar of 0.35 and 1.42 for predicting no change", "least_change_taken_as_resolved": "0.95 eV"}}}, "known_limit": "Our DFT code often warns that a k-mesh, which is shifted off Γ, lacks the crystal's symmetry. For 107 bulk crystals with that warning, the HSE06 gaps were within 0.1 eV of VASP's. Its effect on the slabs is untested.", "warnings": ["Nothing tests how far the two crystals would react in time, or whether this interface could be grown. Other faces, endings or oxygen contents can give very different values."], "substrate": {"formula": "BN", "space_group": "F-43m", "lattice_lengths_A": [3.611, 3.611, 3.611], "face": "(110)", "cells_in_the_ending": 1, "outer_planes_before_relaxing": "BN, BN at 1.3 Å, BN at 2.6 Å", "on_the_relaxed_bare_face": "each element's outermost atom lies at a depth of 0.0 Å for N and 0.2 Å for B", "hse06_gap_eV": 5.79, "r2scan_rvv10_gap_without_spin_orbit_coupling_eV": 4.96, "spin_orbit_coupling_included": false, "bare_ionisation_energy_eV": 7.96, "bare_electron_affinity_eV": 2.17}, "film": {"formula": "CdTe", "space_group": "F-43m", "lattice_lengths_A": [6.527, 6.527, 6.527], "face": "(110)", "cells_in_the_ending": 1, "outer_planes_before_relaxing": "CdTe, CdTe at 2.3 Å", "on_the_relaxed_bare_face": "each element's outermost atom lies at a depth of 0.0 Å for Te and 0.9 Å for Cd", "note": "The lattice lengths are the unstrained crystal's, and the bare levels the strained film's.", "hse06_gap_eV": 1.29, "r2scan_rvv10_gap_without_spin_orbit_coupling_eV": 1.17, "spin_orbit_coupling_included": true, "bare_ionisation_energy_eV": 5.36, "bare_electron_affinity_eV": 4.07}, "fit": "1 cell of CdTe(110) on 3 of BN(110), with [1-10] along [1-1-2], in 27.7 Å² and 86 atoms; the film is strained by −4.2% and −4.2% in the plane and +4.5% along its normal", "values": {"valence_offset_eV": 2.4, "conduction_offset_eV": -2.1, "work_of_separation_J_per_m2": 0.26, "shortest_distance_across_A": 3.23, "interface_dipole_eV": -0.21, "alignment": "straddling (type I), with the lower conduction edge in CdTe and the higher valence edge in CdTe"}, "standard_errors": {}, "definitions": {"valence_offset_eV": "The film's valence edge less the substrate's.", "conduction_offset_eV": "The film's conduction edge less the substrate's.", "work_of_separation_J_per_m2": "The energy to part the interface into two relaxed slabs, with the film still strained.", "shortest_distance_across_A": "The shortest distance between an atom of the substrate and one of the film.", "interface_dipole_eV": "How far joining raises the film's levels against the substrate's, from where a common vacuum level puts them."}, "search": ["the learned potential PET-MAD, with D3's dispersion, relaxed 32 placings, and has a work of separation of 0.28 J/m² for this one", "BN ends, before relaxing and in one cell of its face, in BN, BN at 1.3 Å, BN at 2.6 Å", "CdTe ends, before relaxing and in one cell of its face, in CdTe, CdTe at 2.3 Å"], "other_endings": [], "bonding": "shortest distance across 3.23 Å (Te–B, the film's atom first); contacts within 1.17 times their covalent radii and 0.7 Å of both atoms' shortest: none", "structure": {"cell_A": [[2.553, 3.611, 0.0], [-5.106, 3.611, 0.0], [0.0, 0.0, 51.2]], "symbols": "B N B N B N B N B N B N B N B N B N B N B N B N B N B N B N B N B N B N B N B N B N B N B N B N B N B N B N B N B N B N B N B N B N Cd Te Cd Te Cd Te Cd Te Cd Te Cd Te Cd Te Cd Te Cd Te Cd Te", "substrate_atoms": 66, "positions_from_the_learned_potential_A": [[-2.55, 7.03, 7.0], [-3.83, 2.76, 6.78], [-1.28, 5.41, 8.0], [-2.55, 4.53, 8.02], [-2.55, 3.61, 9.35], [-1.28, 6.32, 9.33], [-1.28, 5.42, 10.6], [-2.55, 4.51, 10.6], [-2.55, 7.22, 11.87], [-1.28, 6.32, 11.87], [-1.28, 5.42, 13.15], [-2.55, 4.51, 13.15], [-2.55, 3.61, 14.43], [-3.83, 2.71, 14.43], [-1.28, 5.42, 15.7], [-2.55, 4.51, 15.7], [-2.55, 3.61, 16.95], [-1.28, 6.32, 16.97], [-1.28, 5.41, 18.29], [-2.55, 4.54, 18.28], [-2.55, 3.43, 19.3], [-3.83, 2.77, 19.52], [-0.0, 3.42, 7.0], [1.28, 2.76, 6.78], [-3.83, 5.41, 8.0], [-0.0, 0.92, 8.02], [-2.55, 7.22, 9.35], [1.28, 2.71, 9.33], [-3.83, 5.42, 10.6], [0.0, 0.9, 10.6], [0.0, 3.61, 11.87], [1.28, 2.71, 11.87], [-3.83, 5.42, 13.15], [0.0, 0.9, 13.15], [-5.11, 3.61, 14.43], [1.28, 2.71, 14.43], [-3.83, 5.42, 15.7], [0.0, 0.9, 15.7], [-2.55, 7.22, 16.95], [1.28, 2.71, 16.98], [-3.83, 5.41, 18.29], [-0.0, 0.92, 18.28], [-2.55, 7.03, 19.3], [1.28, 2.76, 19.52], [-2.55, 3.42, 7.0], [-1.28, 2.76, 6.78], [-1.28, 1.8, 8.0], [-0.0, 4.53, 8.02], [0.0, 3.61, 9.35], [-1.28, 2.71, 9.33], [-1.28, 1.81, 10.6], [0.0, 4.51, 10.6], [-2.55, 3.61, 11.87], [-1.28, 2.71, 11.87], [-1.28, 1.81, 13.15], [0.0, 4.51, 13.15], [0.0, 3.61, 14.43], [-1.28, 2.71, 14.43], [-1.28, 1.81, 15.7], [0.0, 4.51, 15.7], [-0.0, 3.61, 16.96], [-1.28, 2.71, 16.97], [-1.28, 1.8, 18.29], [0.0, 4.53, 18.28], [-0.0, 3.43, 19.32], [-1.28, 2.77, 19.52], [-1.28, 5.61, 43.56], [-3.69, 4.6, 44.42], [0.48, 1.65, 41.86], [0.36, 4.44, 41.69], [-0.88, 5.32, 39.36], [-3.54, 4.48, 39.36], [0.39, 1.71, 36.95], [0.29, 4.48, 36.95], [-0.88, 5.32, 34.54], [-3.54, 4.48, 34.54], [0.39, 1.71, 32.13], [0.29, 4.48, 32.13], [-0.88, 5.32, 29.72], [-3.54, 4.48, 29.72], [0.39, 1.71, 27.31], [0.29, 4.48, 27.31], [-0.82, 5.24, 24.8], [-3.49, 4.43, 24.97], [0.07, 1.99, 23.01], [0.18, 4.61, 22.3]], "relaxed_positions_A": [[-2.55, 7.03, 7.0], [-3.83, 2.76, 6.78], [-1.28, 5.41, 8.0], [-2.55, 4.53, 8.02], [-2.55, 3.61, 9.35], [-1.28, 6.32, 9.33], [-1.28, 5.42, 10.6], [-2.55, 4.51, 10.6], [-2.55, 7.22, 11.87], [-1.28, 6.32, 11.87], [-1.28, 5.42, 13.15], [-2.55, 4.51, 13.15], [-2.55, 3.61, 14.43], [-3.83, 2.71, 14.43], [-1.28, 5.42, 15.7], [-2.55, 4.51, 15.7], [-2.55, 3.6, 16.96], [-1.28, 6.31, 16.98], [-1.28, 5.4, 18.31], [-2.55, 4.53, 18.28], [-2.55, 3.43, 19.31], [-3.83, 2.77, 19.52], [-0.0, 3.42, 7.0], [1.28, 2.76, 6.78], [-3.83, 5.41, 8.0], [-0.0, 0.92, 8.02], [-2.55, 7.22, 9.35], [1.28, 2.71, 9.33], [-3.83, 5.42, 10.6], [0.0, 0.9, 10.6], [0.0, 3.61, 11.87], [1.28, 2.71, 11.87], [-3.83, 5.42, 13.15], [0.0, 0.9, 13.15], [-5.11, 3.61, 14.43], [1.28, 2.71, 14.43], [-3.83, 5.42, 15.7], [0.0, 0.9, 15.7], [-2.55, 7.21, 16.96], [1.28, 2.7, 16.98], [-3.83, 5.4, 18.3], [-0.0, 0.92, 18.28], [-2.55, 7.03, 19.31], [1.28, 2.75, 19.52], [-2.55, 3.42, 7.0], [-1.28, 2.76, 6.78], [-1.28, 1.8, 8.0], [-0.0, 4.53, 8.02], [0.0, 3.61, 9.35], [-1.28, 2.71, 9.33], [-1.28, 1.81, 10.6], [0.0, 4.51, 10.6], [-2.55, 3.61, 11.87], [-1.28, 2.71, 11.87], [-1.28, 1.81, 13.15], [0.0, 4.51, 13.15], [0.0, 3.61, 14.43], [-1.28, 2.71, 14.43], [-1.28, 1.81, 15.7], [0.0, 4.51, 15.7], [-0.0, 3.6, 16.97], [-1.28, 2.7, 16.97], [-1.28, 1.8, 18.31], [0.0, 4.53, 18.29], [-0.0, 3.44, 19.34], [-1.28, 2.76, 19.52], [-1.27, 5.58, 43.62], [-3.67, 4.58, 44.48], [0.49, 1.62, 41.92], [0.37, 4.42, 41.75], [-0.87, 5.29, 39.42], [-3.52, 4.46, 39.42], [0.41, 1.68, 37.01], [0.31, 4.46, 37.01], [-0.87, 5.29, 34.6], [-3.52, 4.46, 34.6], [0.41, 1.68, 32.19], [0.31, 4.46, 32.19], [-0.87, 5.29, 29.78], [-3.52, 4.46, 29.78], [0.41, 1.68, 27.37], [0.31, 4.46, 27.36], [-0.8, 5.22, 24.87], [-3.47, 4.4, 25.02], [0.08, 1.95, 23.08], [0.19, 4.58, 22.35]], "largest_force_eV_per_A": 0.027}, "run_times": ["structure search with the learned potential PET-MAD and D3 (86 atoms): 324 s on 16 vCPUs (AMD EPYC).", "r²SCAN+rVV10 potentials and edges of a bulk crystal in our DFT code, 2 runs (2 atoms): 4 to 5 s each on 16 vCPUs (AMD EPYC).", "HSE06 band edges of a bulk crystal in our DFT code, 2 runs (2 atoms): 6 to 9 s each on 16 vCPUs (AMD EPYC).", "r²SCAN+rVV10 relaxation of a slab in our DFT code, 3 runs (20 to 86 atoms): 57 to 406 s each on 16 vCPUs (Intel Xeon).", "r²SCAN+rVV10 single point of a slab in our DFT code, 3 runs (20 to 86 atoms): 18 to 234 s each on 16 vCPUs (AMD EPYC, Intel Xeon)."]}